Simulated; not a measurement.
{"series": "Thermal ALD on β-Mo₂N(001) with NH3 and then H2", "what_changes": "the metal's precursor", "about": "These values are gathered from the members' own records, and the series may have further members that aren't given here. A pair of members is compared in the methods that have both. The methods disagree on it if two put it in opposite orders, each by more than any stated margin, and it's otherwise too close to tell if one is within that margin. Signs are counted likewise. A percentage is null where the mean size is within the margin. Agreement between methods doesn't show that they're right.", "quantities": [{"quantity": "the lowest temperature at which the film grows, limited or not, in K", "methods_and_checks": ["Our own mean-field simulations of thermal ALD on one face of the film, every 25 °C from 50 to 650 °C, with rate constants from plane-wave DFT: rev-vdW-DF2's structures and vibrations, and each functional's single points. Doses are 10 Pa of the precursor for 2 s and 100 Pa of each co-reactant for 10 s. optB88-vdW is close kin to rev-vdW-DF2, and RPBE has no dispersion, which can give a molecule a false barrier to landing. The model has only the film's own surface and buries free carbon only where a quantity says so, so it can miss the decomposition that ends a real window. It assumes that by-products never return, so that an uphill cycle can run, that a dose of Si or B limits itself, and that just one layer of a compound film can react in a cycle, and mixes freely. It also assumes that H and a co-reactant's own species don't crowd the precursor's, though in DFT's layers they do. Many windows rest on that, so a note gives rev-vdW-DF2's value with shared crowding where it differs. Each cycle has its own list of steps, whose choice can change a carbon-bearing precursor's growth hundreds of times, and decide whether there is any. A full layer can jam, since a step's products need their whole size in it, which can give a false lack of growth. Growth can be very sensitive to those sizes: making one residue 7% smaller cut one cycle's a hundredfold, and giving fragments that differ only in H their own sizes, in place of one, moved some onsets by over 200 K, in several functionals alike. Growth counts as the film's where it's near its composition, the precursor doesn't go on depositing with its residues, and no one foreign solid stays favoured, with over one atom a nm² of its foreign elements on the face, through all the doses (in unlimited growth, the precursor's) of the last cycle, or of most of the last ones where they swing. One usually is after some dose, so a real film may be impure. Growth doesn't count as self-limited where a longer dose of the precursor, or of a co-reactant with Al or Zn, was found to raise the deposit steeply, to several layers. All four functionals put every checked deposition from a halide, a carbonyl or RuO4 too far uphill, by about half of its enthalpy's mean size, so a lack of growth, or etching, may be false even where they agree. This model missed our pass mark against published processes (70% of each outcome right, and temperatures within 50 K, better than guessing their median and 75% in order). So did an earlier version, whose cases guided its changes. It ran at its own doses, on flat faces, and is fitted to no case, but wasn't built blind to any. Growth counted, self-limited or not, at any temperature that the paper tried, unless one foreign solid stayed favoured. The figures are rev-vdW-DF2's. Its new cases are too few for a pass. Of 6 processes that grew the metal, it grew it in 3, but all of those are just old cases with one more dose. In 6 that grew an oxide or a nitride, it grew no metal, but nothing else either. For 7 precursors, its temperatures of decomposition were a mean 219 K from the published ones (42% of the absolute temperature; +162 K with its sign), or 120 K (23%; +40 K) if their carbon can become graphite, against 85 K for guessing their median. Many of the published ones are only upper bounds, and one is disputed. On the old cases, which are no test of the changes, it grew the metal in 19 of the 24 that did (RPBE in 4, and rev-vdW-DF2 in 2 if every adsorbate crowds every other), and wrongly in 3 of the 11 that didn't. It was off by 78 K (16%; +58 K) in 18 lowest reported temperatures of growth, against 47 K for guessing, and by 267 K (50%; +255 K) in 8 of decomposition, or 126 K (24%; +37 K) with graphite, against 86 K. Temperatures outside 50 to 650 °C count as those ends, and without graphite 9 of the 15 precursors didn't decompose below 650 °C. Most of the processes that grew the metal burn the ligands of Ru, Rh or Ir, and none confirms the model's growth from a chloride, or of a silicide or an aluminide. The model also missed our pass mark on published processes for Co, Cu, Ni, Pt, W and four nitrides, with no silicide or aluminide among them. They were listed beforehand, but the model was then changed after runs on closely related cycles, and a few weren't calculated. In rev-vdW-DF2 it grew the metal in 13 of 15 that did (7 if every adsorbate crowds every other, and 4 in RPBE), though two of those were only a Cu precursor's own decomposition. The count stayed at 13 until more of nitrogen's steps were added, which made it 14, but that came after these results had been seen, so the gain is no test. It grew the metal in just 2 of 12 more that had been set aside as poorer tests. It grew a conducting nitride in 2 of 10 that did, and only from 450 °C. Of 28 that gave an oxide, another nitride or nothing, it wrongly grew the conductor in 11 (4 with that crowding), and nothing in 14. With O₂ or O₃ as the only co-reactant, all 12 processes of Co, Cu, Ni and W really gave oxides, but it gave the metal in 7. It was off by a mean 122 K (23% of the absolute temperature; +89 K with its sign) in 11 lowest reported temperatures of growth, most of all on the nitrides, against 79 K for guessing their median. In 11 temperatures of decomposition, many only bounds and none on Cu or Ni, it was off by 264 K (51%; +264 K), or 135 K (26%; +84 K) with graphite, against 66 K. Those figures count as 650 °C the 2 that didn't grow below that, and the 7 that didn't decompose (1 with graphite)."], "members": [{"member": "Mo((CH3)3CN)2(N(CH3)2)2", "note": "None up to 923 K in r²SCAN+rVV10 and RPBE. With shared crowding, none. On a nitride the model has only some of the states through which a real cycle may run, and the metal has to lose its halogens and organic ligands before it joins the film. That can decide the outcome, so a lack of growth may be false. In rev-vdW-DF2 a deposit of another composition grows at 400 to 625 °C, which doesn't count as the film. At 400 °C the solids gain 1.0 N for each Mo. The precursor's carbon has no sink in the model's main runs, so any that stays shuts the face, and limits the growth by assumption. A lack of deposition by the precursor alone, or a window's upper end, is therefore no sign that it's stable. In the other limit, if its carbon can also become graphite with no barrier, which may be too easy, the precursor alone first goes on depositing at 425 °C in rev-vdW-DF2. Only bare C atoms and chains become graphite, so any other fragments can jam the face, and delay that by over 100 K. Near or below the simulated amounts of C* and N*, DFT's layers rebuild the face or react, so their saturation is unsure, and a real face may go on reacting.", "rev-vdW-DF2": 923.0, "optB88-vdW": 923.0}, {"member": "Mo(C6H6)2", "note": "None up to 923 K in r²SCAN+rVV10 and RPBE. With shared crowding, none. On a nitride the model has only some of the states through which a real cycle may run, and the metal has to lose its halogens and organic ligands before it joins the film. That can decide the outcome, so a lack of growth may be false. In rev-vdW-DF2 a deposit of another composition grows at 625 °C, which doesn't count as the film. At 625 °C the solids gain 0.8 N for each Mo. The precursor's carbon has no sink in the model's main runs, so any that stays shuts the face, and limits the growth by assumption. A lack of deposition by the precursor alone, or a window's upper end, is therefore no sign that it's stable. In the other limit, if its carbon can also become graphite with no barrier, which may be too easy, the precursor alone first goes on depositing at 350 °C in rev-vdW-DF2. Only bare C atoms and chains become graphite, so any other fragments can jam the face, and delay that by over 100 K. Near or below the simulated amounts of C* and N*, DFT's layers rebuild the face or react, so their saturation is unsure, and a real face may go on reacting.", "rev-vdW-DF2": 923.0, "optB88-vdW": 923.0}, {"member": "Mo(CO)6", "note": "None up to 923 K in rev-vdW-DF2, r²SCAN+rVV10, optB88-vdW and RPBE. The cycles already deposit from 698 K in r²SCAN+rVV10 (solid C), and only the favouring of that solid keeps this from counting. How much of it would form wasn't calculated. On a nitride the model has only some of the states through which a real cycle may run, and the metal has to lose its halogens and organic ligands before it joins the film. That can decide the outcome, so a lack of growth may be false. In rev-vdW-DF2 a deposit of another composition grows at 225 to 650 °C, which doesn't count as the film. At 225 °C the solids gain 1.0 N for each Mo. Any metal from the precursor by itself grows at this compound face's rates, though it would soon cover the face, so such growth may be false. The precursor's carbon has no sink in the model's main runs, so any that stays shuts the face, and limits the growth by assumption. A lack of deposition by the precursor alone, or a window's upper end, is therefore no sign that it's stable. In the other limit, if its carbon can also become graphite with no barrier, which may be too easy, the precursor alone first goes on depositing at 225 °C in rev-vdW-DF2. Only bare C atoms and chains become graphite, so any other fragments can jam the face, and delay that by over 100 K. In rev-vdW-DF2 at 250 to 400 °C a dose converts or removes nearly all of the main solid in the one layer within reach, so with a deeper reach it might go on. Near or below the simulated amounts of N*, DFT's layers rebuild the face or react, so their saturation is unsure, and a real face may go on reacting."}, {"member": "Mo(N(CH3)2)4", "note": "None up to 923 K in r²SCAN+rVV10 and RPBE. With shared crowding, none. On a nitride the model has only some of the states through which a real cycle may run, and the metal has to lose its halogens and organic ligands before it joins the film. That can decide the outcome, so a lack of growth may be false. In rev-vdW-DF2 a deposit of another composition grows at 175 to 300 and 400 to 625 °C, which doesn't count as the film. At 175 °C the solids gain 1.0 N for each Mo. The precursor's carbon has no sink in the model's main runs, so any that stays shuts the face, and limits the growth by assumption. A lack of deposition by the precursor alone, or a window's upper end, is therefore no sign that it's stable. In the other limit, if its carbon can also become graphite with no barrier, which may be too easy, the precursor alone first goes on depositing at 300 °C in rev-vdW-DF2. Only bare C atoms and chains become graphite, so any other fragments can jam the face, and delay that by over 100 K. Near or below the simulated amounts of C* and N*, DFT's layers rebuild the face or react, so their saturation is unsure, and a real face may go on reacting.", "rev-vdW-DF2": 923.0, "optB88-vdW": 923.0}, {"member": "Mo(PF3)6", "note": "None up to 923 K in rev-vdW-DF2, r²SCAN+rVV10, optB88-vdW and RPBE. On a nitride the model has only some of the states through which a real cycle may run, and the metal has to lose its halogens and organic ligands before it joins the film. That can decide the outcome, so a lack of growth may be false. Near or below the simulated amounts of N*, DFT's layers rebuild the face or react, so their saturation is unsure, and a real face may go on reacting."}, {"member": "MoBr4", "note": "None up to 923 K in rev-vdW-DF2, r²SCAN+rVV10, optB88-vdW and RPBE. With shared crowding, 873 K. On a nitride the model has only some of the states through which a real cycle may run, and the metal has to lose its halogens and organic ligands before it joins the film. That can decide the outcome, so a lack of growth may be false. In rev-vdW-DF2 a deposit of another composition grows at 325 to 650 °C, which doesn't count as the film. At 325 °C the solids gain 1.0 N for each Mo. Any metal from the precursor by itself grows at this compound face's rates, though it would soon cover the face, so such growth may be false. MoBr3 leaves as fast as its vapour pressure in the model allows at 400 °C in r²SCAN+rVV10. That rate is an upper bound, and the pressure can be several powers of ten off, so any etching, onset or end of growth there is unsure. Growth counts as self-limited at 600 to 625 °C in r²SCAN+rVV10, though it's unlimited at a lower temperature. Only thresholds tell the two apart, so it may still rise in step with the dose. Near or below the simulated amounts of N*, DFT's layers rebuild the face or react, so their saturation is unsure, and a real face may go on reacting."}, {"member": "MoCl4", "note": "None up to 923 K in rev-vdW-DF2, r²SCAN+rVV10, optB88-vdW and RPBE. With shared crowding, 873 K. On a nitride the model has only some of the states through which a real cycle may run, and the metal has to lose its halogens and organic ligands before it joins the film. That can decide the outcome, so a lack of growth may be false. In rev-vdW-DF2 a deposit of another composition grows at 400 to 625 °C, which doesn't count as the film. At 400 °C the solids gain 1.0 N for each Mo. MoCl3 leaves as fast as its vapour pressure in the model allows at 350 to 375 °C in r²SCAN+rVV10. That rate is an upper bound, and the pressure can be several powers of ten off, so any etching, onset or end of growth there is unsure. Near or below the simulated amounts of N*, DFT's layers rebuild the face or react, so their saturation is unsure, and a real face may go on reacting."}, {"member": "MoCl5", "note": "None up to 923 K in r²SCAN+rVV10, optB88-vdW and RPBE. With shared crowding, none. On a nitride the model has only some of the states through which a real cycle may run, and the metal has to lose its halogens and organic ligands before it joins the film. That can decide the outcome, so a lack of growth may be false. In rev-vdW-DF2 a deposit of another composition grows at 525 to 550 and 600 to 625 °C, which doesn't count as the film. At 525 °C the solids gain 1.0 N for each Mo. Near or below the simulated amounts of N*, DFT's layers rebuild the face or react, so their saturation is unsure, and a real face may go on reacting.", "rev-vdW-DF2": 923.0}, {"member": "MoF5", "note": "None up to 923 K in r²SCAN+rVV10. With shared crowding, 623 K. On a nitride the model has only some of the states through which a real cycle may run, and the metal has to lose its halogens and organic ligands before it joins the film. That can decide the outcome, so a lack of growth may be false. In rev-vdW-DF2 a deposit of another composition grows at 375 to 625 °C, which doesn't count as the film. At 375 °C the solids gain 1.0 N for each Mo. Any metal from the precursor by itself grows at this compound face's rates, though it would soon cover the face, so such growth may be false. MoF4 leaves as fast as its vapour pressure in the model allows at 225 to 300 °C in r²SCAN+rVV10; 200 to 250 °C in optB88-vdW. That rate is an upper bound, and the pressure can be several powers of ten off, so any etching, onset or end of growth there is unsure. Near or below the simulated amounts of N*, DFT's layers rebuild the face or react, so their saturation is unsure, and a real face may go on reacting.", "rev-vdW-DF2": 923.0, "optB88-vdW": 923.0, "RPBE": 648.0}, {"member": "MoF6", "note": "None up to 923 K in r²SCAN+rVV10 and RPBE. With shared crowding, none. On a nitride the model has only some of the states through which a real cycle may run, and the metal has to lose its halogens and organic ligands before it joins the film. That can decide the outcome, so a lack of growth may be false. In rev-vdW-DF2 a deposit of another composition grows at 625 °C, which doesn't count as the film. At 625 °C the solids gain 0.8 N for each Mo. Near or below the simulated amounts of N*, DFT's layers rebuild the face or react, so their saturation is unsure, and a real face may go on reacting.", "rev-vdW-DF2": 923.0, "optB88-vdW": 923.0}, {"member": "MoH2Cp2", "note": "None up to 923 K in rev-vdW-DF2, r²SCAN+rVV10, optB88-vdW and RPBE. The cycles already deposit from 923 K in rev-vdW-DF2 (solid MoC) and 923 K in optB88-vdW (solid C), and only the favouring of that solid keeps this from counting. How much of it would form wasn't calculated. On a nitride the model has only some of the states through which a real cycle may run, and the metal has to lose its halogens and organic ligands before it joins the film. That can decide the outcome, so a lack of growth may be false. In rev-vdW-DF2 a deposit of another composition grows at 375 to 625 °C, which doesn't count as the film. At 375 °C the solids gain 1.0 N for each Mo. As the precursor lands, a ligand already lets go of much of its hold on the metal, so its binding includes that, and its first barriers aren't those of the whole molecule. Whether a search finds such a form is partly chance, and can make similar precursors' binding differ by over 2 eV. The precursor's carbon has no sink in the model's main runs, so any that stays shuts the face, and limits the growth by assumption. A lack of deposition by the precursor alone, or a window's upper end, is therefore no sign that it's stable. In the other limit, if its carbon can also become graphite with no barrier, which may be too easy, the precursor alone first goes on depositing at 300 °C in rev-vdW-DF2. Only bare C atoms and chains become graphite, so any other fragments can jam the face, and delay that by over 100 K. Near or below the simulated amounts of N*, DFT's layers rebuild the face or react, so their saturation is unsure, and a real face may go on reacting."}, {"member": "MoI4", "note": "None up to 923 K in rev-vdW-DF2, r²SCAN+rVV10, optB88-vdW and RPBE. On a nitride the model has only some of the states through which a real cycle may run, and the metal has to lose its halogens and organic ligands before it joins the film. That can decide the outcome, so a lack of growth may be false. In rev-vdW-DF2 a deposit of another composition grows at 250 to 650 °C, which doesn't count as the film. At 250 °C the solids gain 1.0 N for each Mo. Any metal from the precursor by itself grows at this compound face's rates, though it would soon cover the face, so such growth may be false. MoI3 leaves as fast as its vapour pressure in the model allows at 400 to 450 °C in rev-vdW-DF2; 425 to 550 °C in r²SCAN+rVV10; 425 to 475 °C in optB88-vdW. That rate is an upper bound, and the pressure can be several powers of ten off, so any etching, onset or end of growth there is unsure. In rev-vdW-DF2 MoI4's dose is over 10,000 times its vapour pressure at 50 to 75 °C, so it would probably just condense there. The model doesn't let it, so any growth there may be false. In rev-vdW-DF2 at 350 to 400 °C a dose converts or removes nearly all of the main solid in the one layer within reach, so with a deeper reach it might go on. Near or below the simulated amounts of N*, DFT's layers rebuild the face or react, so their saturation is unsure, and a real face may go on reacting."}, {"member": "MoO2Br2", "note": "On a nitride the model has only some of the states through which a real cycle may run, and the metal has to lose its halogens and organic ligands before it joins the film. That can decide the outcome, so a lack of growth may be false. In rev-vdW-DF2 a deposit of another composition grows at 325 to 625 °C, which doesn't count as the film. At 325 °C the solids gain 0.91 N for each Mo. MoO2Br or MoOBr2 leaves as fast as its vapour pressure in the model allows at 475 °C in rev-vdW-DF2; 375 and 500 to 575 °C in r²SCAN+rVV10; 500 to 525 °C in optB88-vdW. That rate is an upper bound, and the pressure can be several powers of ten off, so any etching, onset or end of growth there is unsure. At 275 to 300 °C in rev-vdW-DF2; 300 °C in optB88-vdW the cycles don't settle, but swing, and their mean is given. Such swings need the model's uniform layer, and may not be real. Near or below the simulated amounts of N*, DFT's layers rebuild the face or react, so their saturation is unsure, and a real face may go on reacting.", "rev-vdW-DF2": 923.0, "r²SCAN+rVV10": 648.0, "optB88-vdW": 898.0, "RPBE": 773.0}, {"member": "MoO2Cl2", "note": "On a nitride the model has only some of the states through which a real cycle may run, and the metal has to lose its halogens and organic ligands before it joins the film. That can decide the outcome, so a lack of growth may be false. In rev-vdW-DF2 a deposit of another composition grows at 375 to 625 °C, which doesn't count as the film. At 375 °C the solids gain 0.94 N for each Mo. MoO2Cl or MoOCl2 leaves as fast as its vapour pressure in the model allows at 450 °C in rev-vdW-DF2; 350 and 500 to 550 °C in r²SCAN+rVV10; 350 and 475 to 525 °C in optB88-vdW. That rate is an upper bound, and the pressure can be several powers of ten off, so any etching, onset or end of growth there is unsure. At 300 and 375 °C in rev-vdW-DF2; 375 to 400 °C in r²SCAN+rVV10; 400 °C in optB88-vdW the cycles don't settle, but swing, and their mean is given. Such swings need the model's uniform layer, and may not be real. Near or below the simulated amounts of N*, DFT's layers rebuild the face or react, so their saturation is unsure, and a real face may go on reacting.", "rev-vdW-DF2": 923.0, "r²SCAN+rVV10": 748.0, "optB88-vdW": 898.0, "RPBE": 773.0}, {"member": "MoOCl4", "note": "None up to 923 K in rev-vdW-DF2, optB88-vdW and RPBE. On a nitride the model has only some of the states through which a real cycle may run, and the metal has to lose its halogens and organic ligands before it joins the film. That can decide the outcome, so a lack of growth may be false. Near or below the simulated amounts of N*, DFT's layers rebuild the face or react, so their saturation is unsure, and a real face may go on reacting.", "r²SCAN+rVV10": 923.0}], "agreement": {"margin": 25.0, "all methods but RPBE": {"on_each_member's_sign": {"agree": 7, "disagree": 0}, "on_each_pair's_order": {"agree": 0, "disagree": 0, "too_close_to_tell": 21}}, "all methods": {"on_each_member's_sign": {"agree": 7, "disagree": 0}, "on_each_pair's_order": {"agree": 0, "disagree": 0, "too_close_to_tell": 21}}, "optB88-vdW against rev-vdW-DF2": {"on_each_member's_sign": {"agree": 7, "disagree": 0}, "on_each_pair's_order": {"agree": 0, "disagree": 0, "too_close_to_tell": 21}, "mean_difference": -7.14, "mean_absolute_difference_as_percent_of_the_mean_size": 0.8, "mean_absolute_difference_in_changes_between_members_as_percent_of_their_mean_size": null}, "r²SCAN+rVV10 against rev-vdW-DF2": {"on_each_member's_sign": {"agree": 2, "disagree": 0}, "on_each_pair's_order": {"agree": 0, "disagree": 0, "too_close_to_tell": 1}, "mean_difference": -225.0, "mean_absolute_difference_as_percent_of_the_mean_size": 24.4, "mean_absolute_difference_in_changes_between_members_as_percent_of_their_mean_size": null}, "RPBE against rev-vdW-DF2": {"on_each_member's_sign": {"agree": 3, "disagree": 0}, "on_each_pair's_order": {"agree": 0, "disagree": 0, "too_close_to_tell": 3}, "mean_difference": -192.0, "mean_absolute_difference_as_percent_of_the_mean_size": 20.8, "mean_absolute_difference_in_changes_between_members_as_percent_of_their_mean_size": null}}}, {"quantity": "the lowest temperature at which the precursor by itself goes on depositing its metal, or a carbide, nitride, oxide or phosphide of it, in K", "methods_and_checks": ["Our own mean-field simulations of thermal ALD on one face of the film, every 25 °C from 50 to 650 °C, with rate constants from plane-wave DFT: rev-vdW-DF2's structures and vibrations, and each functional's single points. Doses are 10 Pa of the precursor for 2 s and 100 Pa of each co-reactant for 10 s. optB88-vdW is close kin to rev-vdW-DF2, and RPBE has no dispersion, which can give a molecule a false barrier to landing. The model has only the film's own surface and buries free carbon only where a quantity says so, so it can miss the decomposition that ends a real window. It assumes that by-products never return, so that an uphill cycle can run, that a dose of Si or B limits itself, and that just one layer of a compound film can react in a cycle, and mixes freely. It also assumes that H and a co-reactant's own species don't crowd the precursor's, though in DFT's layers they do. Many windows rest on that, so a note gives rev-vdW-DF2's value with shared crowding where it differs. Each cycle has its own list of steps, whose choice can change a carbon-bearing precursor's growth hundreds of times, and decide whether there is any. A full layer can jam, since a step's products need their whole size in it, which can give a false lack of growth. Growth can be very sensitive to those sizes: making one residue 7% smaller cut one cycle's a hundredfold, and giving fragments that differ only in H their own sizes, in place of one, moved some onsets by over 200 K, in several functionals alike. Growth counts as the film's where it's near its composition, the precursor doesn't go on depositing with its residues, and no one foreign solid stays favoured, with over one atom a nm² of its foreign elements on the face, through all the doses (in unlimited growth, the precursor's) of the last cycle, or of most of the last ones where they swing. One usually is after some dose, so a real film may be impure. Growth doesn't count as self-limited where a longer dose of the precursor, or of a co-reactant with Al or Zn, was found to raise the deposit steeply, to several layers. All four functionals put every checked deposition from a halide, a carbonyl or RuO4 too far uphill, by about half of its enthalpy's mean size, so a lack of growth, or etching, may be false even where they agree. This model missed our pass mark against published processes (70% of each outcome right, and temperatures within 50 K, better than guessing their median and 75% in order). So did an earlier version, whose cases guided its changes. It ran at its own doses, on flat faces, and is fitted to no case, but wasn't built blind to any. Growth counted, self-limited or not, at any temperature that the paper tried, unless one foreign solid stayed favoured. The figures are rev-vdW-DF2's. Its new cases are too few for a pass. Of 6 processes that grew the metal, it grew it in 3, but all of those are just old cases with one more dose. In 6 that grew an oxide or a nitride, it grew no metal, but nothing else either. For 7 precursors, its temperatures of decomposition were a mean 219 K from the published ones (42% of the absolute temperature; +162 K with its sign), or 120 K (23%; +40 K) if their carbon can become graphite, against 85 K for guessing their median. Many of the published ones are only upper bounds, and one is disputed. On the old cases, which are no test of the changes, it grew the metal in 19 of the 24 that did (RPBE in 4, and rev-vdW-DF2 in 2 if every adsorbate crowds every other), and wrongly in 3 of the 11 that didn't. It was off by 78 K (16%; +58 K) in 18 lowest reported temperatures of growth, against 47 K for guessing, and by 267 K (50%; +255 K) in 8 of decomposition, or 126 K (24%; +37 K) with graphite, against 86 K. Temperatures outside 50 to 650 °C count as those ends, and without graphite 9 of the 15 precursors didn't decompose below 650 °C. Most of the processes that grew the metal burn the ligands of Ru, Rh or Ir, and none confirms the model's growth from a chloride, or of a silicide or an aluminide. The model also missed our pass mark on published processes for Co, Cu, Ni, Pt, W and four nitrides, with no silicide or aluminide among them. They were listed beforehand, but the model was then changed after runs on closely related cycles, and a few weren't calculated. In rev-vdW-DF2 it grew the metal in 13 of 15 that did (7 if every adsorbate crowds every other, and 4 in RPBE), though two of those were only a Cu precursor's own decomposition. The count stayed at 13 until more of nitrogen's steps were added, which made it 14, but that came after these results had been seen, so the gain is no test. It grew the metal in just 2 of 12 more that had been set aside as poorer tests. It grew a conducting nitride in 2 of 10 that did, and only from 450 °C. Of 28 that gave an oxide, another nitride or nothing, it wrongly grew the conductor in 11 (4 with that crowding), and nothing in 14. With O₂ or O₃ as the only co-reactant, all 12 processes of Co, Cu, Ni and W really gave oxides, but it gave the metal in 7. It was off by a mean 122 K (23% of the absolute temperature; +89 K with its sign) in 11 lowest reported temperatures of growth, most of all on the nitrides, against 79 K for guessing their median. In 11 temperatures of decomposition, many only bounds and none on Cu or Ni, it was off by 264 K (51%; +264 K), or 135 K (26%; +84 K) with graphite, against 66 K. Those figures count as 650 °C the 2 that didn't grow below that, and the 7 that didn't decompose (1 with graphite)."], "members": [{"member": "Mo((CH3)3CN)2(N(CH3)2)2", "note": "No temperature can be given in rev-vdW-DF2, r²SCAN+rVV10, optB88-vdW and RPBE. On a nitride the model has only some of the states through which a real cycle may run, and the metal has to lose its halogens and organic ligands before it joins the film. That can decide the outcome, so a lack of growth may be false. The precursor's carbon has no sink in the model's main runs, so any that stays shuts the face, and limits the growth by assumption. A lack of deposition by the precursor alone, or a window's upper end, is therefore no sign that it's stable. In the other limit, if its carbon can also become graphite with no barrier, which may be too easy, the precursor alone first goes on depositing at 425 °C in rev-vdW-DF2. Only bare C atoms and chains become graphite, so any other fragments can jam the face, and delay that by over 100 K. Near or below the simulated amounts of C* and N*, DFT's layers rebuild the face or react, so their saturation is unsure, and a real face may go on reacting."}, {"member": "Mo(C6H6)2", "note": "No temperature can be given in rev-vdW-DF2, r²SCAN+rVV10, optB88-vdW and RPBE. On a nitride the model has only some of the states through which a real cycle may run, and the metal has to lose its halogens and organic ligands before it joins the film. That can decide the outcome, so a lack of growth may be false. The precursor's carbon has no sink in the model's main runs, so any that stays shuts the face, and limits the growth by assumption. A lack of deposition by the precursor alone, or a window's upper end, is therefore no sign that it's stable. In the other limit, if its carbon can also become graphite with no barrier, which may be too easy, the precursor alone first goes on depositing at 350 °C in rev-vdW-DF2. Only bare C atoms and chains become graphite, so any other fragments can jam the face, and delay that by over 100 K. Near or below the simulated amounts of C*, DFT's layers rebuild the face or react, so their saturation is unsure, and a real face may go on reacting."}, {"member": "Mo(CO)6", "note": "With shared crowding, 473 K. On a nitride the model has only some of the states through which a real cycle may run, and the metal has to lose its halogens and organic ligands before it joins the film. That can decide the outcome, so a lack of growth may be false. Any metal from the precursor by itself grows at this compound face's rates, though it would soon cover the face, so such growth may be false. The precursor's carbon has no sink in the model's main runs, so any that stays shuts the face, and limits the growth by assumption. A lack of deposition by the precursor alone, or a window's upper end, is therefore no sign that it's stable. In the other limit, if its carbon can also become graphite with no barrier, which may be too easy, the precursor alone first goes on depositing at 225 °C in rev-vdW-DF2. Only bare C atoms and chains become graphite, so any other fragments can jam the face, and delay that by over 100 K.", "rev-vdW-DF2": 523.0, "r²SCAN+rVV10": 523.0, "optB88-vdW": 448.0, "RPBE": 423.0}, {"member": "Mo(N(CH3)2)4", "note": "No temperature can be given in rev-vdW-DF2, r²SCAN+rVV10, optB88-vdW and RPBE. With shared crowding, 448 K. On a nitride the model has only some of the states through which a real cycle may run, and the metal has to lose its halogens and organic ligands before it joins the film. That can decide the outcome, so a lack of growth may be false. The precursor's carbon has no sink in the model's main runs, so any that stays shuts the face, and limits the growth by assumption. A lack of deposition by the precursor alone, or a window's upper end, is therefore no sign that it's stable. In the other limit, if its carbon can also become graphite with no barrier, which may be too easy, the precursor alone first goes on depositing at 300 °C in rev-vdW-DF2. Only bare C atoms and chains become graphite, so any other fragments can jam the face, and delay that by over 100 K. Near or below the simulated amounts of C* and N*, DFT's layers rebuild the face or react, so their saturation is unsure, and a real face may go on reacting."}, {"member": "Mo(PF3)6", "note": "None up to 923 K in rev-vdW-DF2, r²SCAN+rVV10, optB88-vdW and RPBE. On a nitride the model has only some of the states through which a real cycle may run, and the metal has to lose its halogens and organic ligands before it joins the film. That can decide the outcome, so a lack of growth may be false."}, {"member": "MoBr4", "note": "None up to 923 K in RPBE. On a nitride the model has only some of the states through which a real cycle may run, and the metal has to lose its halogens and organic ligands before it joins the film. That can decide the outcome, so a lack of growth may be false. Any metal from the precursor by itself grows at this compound face's rates, though it would soon cover the face, so such growth may be false.", "rev-vdW-DF2": 623.0, "r²SCAN+rVV10": 748.0, "optB88-vdW": 648.0}, {"member": "MoCl4", "note": "None up to 923 K in rev-vdW-DF2, r²SCAN+rVV10, optB88-vdW and RPBE. On a nitride the model has only some of the states through which a real cycle may run, and the metal has to lose its halogens and organic ligands before it joins the film. That can decide the outcome, so a lack of growth may be false."}, {"member": "MoCl5", "note": "None up to 923 K in rev-vdW-DF2, r²SCAN+rVV10, optB88-vdW and RPBE. On a nitride the model has only some of the states through which a real cycle may run, and the metal has to lose its halogens and organic ligands before it joins the film. That can decide the outcome, so a lack of growth may be false."}, {"member": "MoF5", "note": "None up to 923 K in r²SCAN+rVV10, optB88-vdW and RPBE. On a nitride the model has only some of the states through which a real cycle may run, and the metal has to lose its halogens and organic ligands before it joins the film. That can decide the outcome, so a lack of growth may be false. Any metal from the precursor by itself grows at this compound face's rates, though it would soon cover the face, so such growth may be false. MoF4 leaves as fast as its vapour pressure in the model allows at 225 to 300 °C in r²SCAN+rVV10; 200 to 250 °C in optB88-vdW. That rate is an upper bound, and the pressure can be several powers of ten off, so any etching, onset or end of growth there is unsure.", "rev-vdW-DF2": 873.0}, {"member": "MoF6", "note": "None up to 923 K in rev-vdW-DF2, r²SCAN+rVV10, optB88-vdW and RPBE. On a nitride the model has only some of the states through which a real cycle may run, and the metal has to lose its halogens and organic ligands before it joins the film. That can decide the outcome, so a lack of growth may be false."}, {"member": "MoH2Cp2", "note": "No temperature can be given in rev-vdW-DF2, r²SCAN+rVV10, optB88-vdW and RPBE. On a nitride the model has only some of the states through which a real cycle may run, and the metal has to lose its halogens and organic ligands before it joins the film. That can decide the outcome, so a lack of growth may be false. As the precursor lands, a ligand already lets go of much of its hold on the metal, so its binding includes that, and its first barriers aren't those of the whole molecule. Whether a search finds such a form is partly chance, and can make similar precursors' binding differ by over 2 eV. The precursor's carbon has no sink in the model's main runs, so any that stays shuts the face, and limits the growth by assumption. A lack of deposition by the precursor alone, or a window's upper end, is therefore no sign that it's stable. In the other limit, if its carbon can also become graphite with no barrier, which may be too easy, the precursor alone first goes on depositing at 300 °C in rev-vdW-DF2. Only bare C atoms and chains become graphite, so any other fragments can jam the face, and delay that by over 100 K."}, {"member": "MoI4", "note": "On a nitride the model has only some of the states through which a real cycle may run, and the metal has to lose its halogens and organic ligands before it joins the film. That can decide the outcome, so a lack of growth may be false. Any metal from the precursor by itself grows at this compound face's rates, though it would soon cover the face, so such growth may be false. MoI3 leaves as fast as its vapour pressure in the model allows at 400 to 450 °C in rev-vdW-DF2; 425 to 550 °C in r²SCAN+rVV10; 425 to 475 °C in optB88-vdW. That rate is an upper bound, and the pressure can be several powers of ten off, so any etching, onset or end of growth there is unsure. In rev-vdW-DF2 MoI4's dose is over 10,000 times its vapour pressure at 50 to 75 °C, so it would probably just condense there. The model doesn't let it, so any growth there may be false.", "rev-vdW-DF2": 573.0, "r²SCAN+rVV10": 673.0, "optB88-vdW": 598.0, "RPBE": 598.0}, {"member": "MoO2Br2", "note": "None up to 923 K in rev-vdW-DF2, r²SCAN+rVV10, optB88-vdW and RPBE. With shared crowding, 698 K. On a nitride the model has only some of the states through which a real cycle may run, and the metal has to lose its halogens and organic ligands before it joins the film. That can decide the outcome, so a lack of growth may be false. MoO2Br or MoOBr2 leaves as fast as its vapour pressure in the model allows at 475 °C in rev-vdW-DF2; 375 and 500 to 550 °C in r²SCAN+rVV10; 500 to 525 °C in optB88-vdW. That rate is an upper bound, and the pressure can be several powers of ten off, so any etching, onset or end of growth there is unsure."}, {"member": "MoO2Cl2", "note": "None up to 923 K in rev-vdW-DF2, r²SCAN+rVV10, optB88-vdW and RPBE. On a nitride the model has only some of the states through which a real cycle may run, and the metal has to lose its halogens and organic ligands before it joins the film. That can decide the outcome, so a lack of growth may be false. MoO2Cl or MoOCl2 leaves as fast as its vapour pressure in the model allows at 450 °C in rev-vdW-DF2; 350 and 500 to 525 °C in r²SCAN+rVV10; 350 and 475 to 525 °C in optB88-vdW. That rate is an upper bound, and the pressure can be several powers of ten off, so any etching, onset or end of growth there is unsure."}, {"member": "MoOCl4", "note": "None up to 923 K in rev-vdW-DF2, r²SCAN+rVV10, optB88-vdW and RPBE. On a nitride the model has only some of the states through which a real cycle may run, and the metal has to lose its halogens and organic ligands before it joins the film. That can decide the outcome, so a lack of growth may be false."}], "agreement": {"margin": 25.0, "all methods but RPBE": {"on_each_member's_sign": {"agree": 3, "disagree": 0}, "on_each_pair's_order": {"agree": 3, "disagree": 0}}, "all methods": {"on_each_member's_sign": {"agree": 3, "disagree": 0}, "on_each_pair's_order": {"agree": 3, "disagree": 0}}, "r²SCAN+rVV10 against rev-vdW-DF2": {"on_each_member's_sign": {"agree": 3, "disagree": 0}, "on_each_pair's_order": {"agree": 3, "disagree": 0}, "mean_difference": 75.0, "mean_absolute_difference_as_percent_of_the_mean_size": 13.1, "mean_absolute_difference_in_changes_between_members_as_percent_of_their_mean_size": 125.0}, "optB88-vdW against rev-vdW-DF2": {"on_each_member's_sign": {"agree": 3, "disagree": 0}, "on_each_pair's_order": {"agree": 3, "disagree": 0}, "mean_difference": -8.33, "mean_absolute_difference_as_percent_of_the_mean_size": 7.3, "mean_absolute_difference_in_changes_between_members_as_percent_of_their_mean_size": 100.0}, "RPBE against rev-vdW-DF2": {"on_each_member's_sign": {"agree": 2, "disagree": 0}, "on_each_pair's_order": {"agree": 1, "disagree": 0}, "mean_difference": -37.5, "mean_absolute_difference_as_percent_of_the_mean_size": 11.4, "mean_absolute_difference_in_changes_between_members_as_percent_of_their_mean_size": 250.0}}}, {"quantity": "the lowest temperature at which one dose of the precursor by itself leaves a C atom a nm² in broken ligands, in K", "methods_and_checks": ["Our own mean-field simulations of thermal ALD on one face of the film, every 25 °C from 50 to 650 °C, with rate constants from plane-wave DFT: rev-vdW-DF2's structures and vibrations, and each functional's single points. Doses are 10 Pa of the precursor for 2 s and 100 Pa of each co-reactant for 10 s. optB88-vdW is close kin to rev-vdW-DF2, and RPBE has no dispersion, which can give a molecule a false barrier to landing. The model has only the film's own surface and buries free carbon only where a quantity says so, so it can miss the decomposition that ends a real window. It assumes that by-products never return, so that an uphill cycle can run, that a dose of Si or B limits itself, and that just one layer of a compound film can react in a cycle, and mixes freely. It also assumes that H and a co-reactant's own species don't crowd the precursor's, though in DFT's layers they do. Many windows rest on that, so a note gives rev-vdW-DF2's value with shared crowding where it differs. Each cycle has its own list of steps, whose choice can change a carbon-bearing precursor's growth hundreds of times, and decide whether there is any. A full layer can jam, since a step's products need their whole size in it, which can give a false lack of growth. Growth can be very sensitive to those sizes: making one residue 7% smaller cut one cycle's a hundredfold, and giving fragments that differ only in H their own sizes, in place of one, moved some onsets by over 200 K, in several functionals alike. Growth counts as the film's where it's near its composition, the precursor doesn't go on depositing with its residues, and no one foreign solid stays favoured, with over one atom a nm² of its foreign elements on the face, through all the doses (in unlimited growth, the precursor's) of the last cycle, or of most of the last ones where they swing. One usually is after some dose, so a real film may be impure. Growth doesn't count as self-limited where a longer dose of the precursor, or of a co-reactant with Al or Zn, was found to raise the deposit steeply, to several layers. All four functionals put every checked deposition from a halide, a carbonyl or RuO4 too far uphill, by about half of its enthalpy's mean size, so a lack of growth, or etching, may be false even where they agree. This model missed our pass mark against published processes (70% of each outcome right, and temperatures within 50 K, better than guessing their median and 75% in order). So did an earlier version, whose cases guided its changes. It ran at its own doses, on flat faces, and is fitted to no case, but wasn't built blind to any. Growth counted, self-limited or not, at any temperature that the paper tried, unless one foreign solid stayed favoured. The figures are rev-vdW-DF2's. Its new cases are too few for a pass. Of 6 processes that grew the metal, it grew it in 3, but all of those are just old cases with one more dose. In 6 that grew an oxide or a nitride, it grew no metal, but nothing else either. For 7 precursors, its temperatures of decomposition were a mean 219 K from the published ones (42% of the absolute temperature; +162 K with its sign), or 120 K (23%; +40 K) if their carbon can become graphite, against 85 K for guessing their median. Many of the published ones are only upper bounds, and one is disputed. On the old cases, which are no test of the changes, it grew the metal in 19 of the 24 that did (RPBE in 4, and rev-vdW-DF2 in 2 if every adsorbate crowds every other), and wrongly in 3 of the 11 that didn't. It was off by 78 K (16%; +58 K) in 18 lowest reported temperatures of growth, against 47 K for guessing, and by 267 K (50%; +255 K) in 8 of decomposition, or 126 K (24%; +37 K) with graphite, against 86 K. Temperatures outside 50 to 650 °C count as those ends, and without graphite 9 of the 15 precursors didn't decompose below 650 °C. Most of the processes that grew the metal burn the ligands of Ru, Rh or Ir, and none confirms the model's growth from a chloride, or of a silicide or an aluminide. The model also missed our pass mark on published processes for Co, Cu, Ni, Pt, W and four nitrides, with no silicide or aluminide among them. They were listed beforehand, but the model was then changed after runs on closely related cycles, and a few weren't calculated. In rev-vdW-DF2 it grew the metal in 13 of 15 that did (7 if every adsorbate crowds every other, and 4 in RPBE), though two of those were only a Cu precursor's own decomposition. The count stayed at 13 until more of nitrogen's steps were added, which made it 14, but that came after these results had been seen, so the gain is no test. It grew the metal in just 2 of 12 more that had been set aside as poorer tests. It grew a conducting nitride in 2 of 10 that did, and only from 450 °C. Of 28 that gave an oxide, another nitride or nothing, it wrongly grew the conductor in 11 (4 with that crowding), and nothing in 14. With O₂ or O₃ as the only co-reactant, all 12 processes of Co, Cu, Ni and W really gave oxides, but it gave the metal in 7. It was off by a mean 122 K (23% of the absolute temperature; +89 K with its sign) in 11 lowest reported temperatures of growth, most of all on the nitrides, against 79 K for guessing their median. In 11 temperatures of decomposition, many only bounds and none on Cu or Ni, it was off by 264 K (51%; +264 K), or 135 K (26%; +84 K) with graphite, against 66 K. Those figures count as 650 °C the 2 that didn't grow below that, and the 7 that didn't decompose (1 with graphite)."], "members": [{"member": "Mo((CH3)3CN)2(N(CH3)2)2", "note": "None up to 923 K in RPBE. Perhaps lower in rev-vdW-DF2, r²SCAN+rVV10 and optB88-vdW. On a nitride the model has only some of the states through which a real cycle may run, and the metal has to lose its halogens and organic ligands before it joins the film. That can decide the outcome, so a lack of growth may be false. The precursor's carbon has no sink in the model's main runs, so any that stays shuts the face, and limits the growth by assumption. A lack of deposition by the precursor alone, or a window's upper end, is therefore no sign that it's stable. In the other limit, if its carbon can also become graphite with no barrier, which may be too easy, the precursor alone first goes on depositing at 425 °C in rev-vdW-DF2. Only bare C atoms and chains become graphite, so any other fragments can jam the face, and delay that by over 100 K. Near or below the simulated amounts of C* and N*, DFT's layers rebuild the face or react, so their saturation is unsure, and a real face may go on reacting.", "rev-vdW-DF2": 323.0, "r²SCAN+rVV10": 323.0, "optB88-vdW": 323.0}, {"member": "Mo(C6H6)2", "note": "None up to 923 K in RPBE. Perhaps lower in rev-vdW-DF2, r²SCAN+rVV10 and optB88-vdW. On a nitride the model has only some of the states through which a real cycle may run, and the metal has to lose its halogens and organic ligands before it joins the film. That can decide the outcome, so a lack of growth may be false. The precursor's carbon has no sink in the model's main runs, so any that stays shuts the face, and limits the growth by assumption. A lack of deposition by the precursor alone, or a window's upper end, is therefore no sign that it's stable. In the other limit, if its carbon can also become graphite with no barrier, which may be too easy, the precursor alone first goes on depositing at 350 °C in rev-vdW-DF2. Only bare C atoms and chains become graphite, so any other fragments can jam the face, and delay that by over 100 K. Near or below the simulated amounts of C*, DFT's layers rebuild the face or react, so their saturation is unsure, and a real face may go on reacting.", "rev-vdW-DF2": 323.0, "r²SCAN+rVV10": 323.0, "optB88-vdW": 323.0}, {"member": "Mo(CO)6", "note": "With shared crowding, 748 K. On a nitride the model has only some of the states through which a real cycle may run, and the metal has to lose its halogens and organic ligands before it joins the film. That can decide the outcome, so a lack of growth may be false. Any metal from the precursor by itself grows at this compound face's rates, though it would soon cover the face, so such growth may be false. The precursor's carbon has no sink in the model's main runs, so any that stays shuts the face, and limits the growth by assumption. A lack of deposition by the precursor alone, or a window's upper end, is therefore no sign that it's stable. In the other limit, if its carbon can also become graphite with no barrier, which may be too easy, the precursor alone first goes on depositing at 225 °C in rev-vdW-DF2. Only bare C atoms and chains become graphite, so any other fragments can jam the face, and delay that by over 100 K.", "rev-vdW-DF2": 498.0, "r²SCAN+rVV10": 523.0, "optB88-vdW": 448.0, "RPBE": 548.0}, {"member": "Mo(N(CH3)2)4", "note": "Perhaps lower in rev-vdW-DF2, r²SCAN+rVV10, optB88-vdW and RPBE. On a nitride the model has only some of the states through which a real cycle may run, and the metal has to lose its halogens and organic ligands before it joins the film. That can decide the outcome, so a lack of growth may be false. The precursor's carbon has no sink in the model's main runs, so any that stays shuts the face, and limits the growth by assumption. A lack of deposition by the precursor alone, or a window's upper end, is therefore no sign that it's stable. In the other limit, if its carbon can also become graphite with no barrier, which may be too easy, the precursor alone first goes on depositing at 300 °C in rev-vdW-DF2. Only bare C atoms and chains become graphite, so any other fragments can jam the face, and delay that by over 100 K. Near or below the simulated amounts of C* and N*, DFT's layers rebuild the face or react, so their saturation is unsure, and a real face may go on reacting.", "rev-vdW-DF2": 323.0, "r²SCAN+rVV10": 323.0, "optB88-vdW": 323.0, "RPBE": 323.0}, {"member": "MoH2Cp2", "note": "Perhaps lower in rev-vdW-DF2, r²SCAN+rVV10, optB88-vdW and RPBE. On a nitride the model has only some of the states through which a real cycle may run, and the metal has to lose its halogens and organic ligands before it joins the film. That can decide the outcome, so a lack of growth may be false. As the precursor lands, a ligand already lets go of much of its hold on the metal, so its binding includes that, and its first barriers aren't those of the whole molecule. Whether a search finds such a form is partly chance, and can make similar precursors' binding differ by over 2 eV. The precursor's carbon has no sink in the model's main runs, so any that stays shuts the face, and limits the growth by assumption. A lack of deposition by the precursor alone, or a window's upper end, is therefore no sign that it's stable. In the other limit, if its carbon can also become graphite with no barrier, which may be too easy, the precursor alone first goes on depositing at 300 °C in rev-vdW-DF2. Only bare C atoms and chains become graphite, so any other fragments can jam the face, and delay that by over 100 K.", "rev-vdW-DF2": 323.0, "r²SCAN+rVV10": 323.0, "optB88-vdW": 323.0, "RPBE": 323.0}], "agreement": {"margin": 25.0, "all methods but RPBE": {"on_each_member's_sign": {"agree": 5, "disagree": 0}, "on_each_pair's_order": {"agree": 4, "disagree": 0, "too_close_to_tell": 6}}, "all methods": {"on_each_member's_sign": {"agree": 5, "disagree": 0}, "on_each_pair's_order": {"agree": 4, "disagree": 0, "too_close_to_tell": 6}}, "r²SCAN+rVV10 against rev-vdW-DF2": {"on_each_member's_sign": {"agree": 5, "disagree": 0}, "on_each_pair's_order": {"agree": 4, "disagree": 0, "too_close_to_tell": 6}, "mean_difference": 5.0, "mean_absolute_difference_as_percent_of_the_mean_size": 1.4, "mean_absolute_difference_in_changes_between_members_as_percent_of_their_mean_size": 14.3}, "optB88-vdW against rev-vdW-DF2": {"on_each_member's_sign": {"agree": 5, "disagree": 0}, "on_each_pair's_order": {"agree": 4, "disagree": 0, "too_close_to_tell": 6}, "mean_difference": -10.0, "mean_absolute_difference_as_percent_of_the_mean_size": 2.8, "mean_absolute_difference_in_changes_between_members_as_percent_of_their_mean_size": 28.6}, "RPBE against rev-vdW-DF2": {"on_each_member's_sign": {"agree": 3, "disagree": 0}, "on_each_pair's_order": {"agree": 2, "disagree": 0, "too_close_to_tell": 1}, "mean_difference": 16.7, "mean_absolute_difference_as_percent_of_the_mean_size": 4.4, "mean_absolute_difference_in_changes_between_members_as_percent_of_their_mean_size": 28.6}}}, {"quantity": "the lowest temperature at which the precursor by itself goes on depositing if its carbon can also become graphite with no barrier, in K", "methods_and_checks": ["Our own mean-field simulations of thermal ALD on one face of the film, every 25 °C from 50 to 650 °C, with rate constants from plane-wave DFT: rev-vdW-DF2's structures and vibrations, and each functional's single points. Doses are 10 Pa of the precursor for 2 s and 100 Pa of each co-reactant for 10 s. optB88-vdW is close kin to rev-vdW-DF2, and RPBE has no dispersion, which can give a molecule a false barrier to landing. The model has only the film's own surface and buries free carbon only where a quantity says so, so it can miss the decomposition that ends a real window. It assumes that by-products never return, so that an uphill cycle can run, that a dose of Si or B limits itself, and that just one layer of a compound film can react in a cycle, and mixes freely. It also assumes that H and a co-reactant's own species don't crowd the precursor's, though in DFT's layers they do. Many windows rest on that, so a note gives rev-vdW-DF2's value with shared crowding where it differs. Each cycle has its own list of steps, whose choice can change a carbon-bearing precursor's growth hundreds of times, and decide whether there is any. A full layer can jam, since a step's products need their whole size in it, which can give a false lack of growth. Growth can be very sensitive to those sizes: making one residue 7% smaller cut one cycle's a hundredfold, and giving fragments that differ only in H their own sizes, in place of one, moved some onsets by over 200 K, in several functionals alike. Growth counts as the film's where it's near its composition, the precursor doesn't go on depositing with its residues, and no one foreign solid stays favoured, with over one atom a nm² of its foreign elements on the face, through all the doses (in unlimited growth, the precursor's) of the last cycle, or of most of the last ones where they swing. One usually is after some dose, so a real film may be impure. Growth doesn't count as self-limited where a longer dose of the precursor, or of a co-reactant with Al or Zn, was found to raise the deposit steeply, to several layers. All four functionals put every checked deposition from a halide, a carbonyl or RuO4 too far uphill, by about half of its enthalpy's mean size, so a lack of growth, or etching, may be false even where they agree. This model missed our pass mark against published processes (70% of each outcome right, and temperatures within 50 K, better than guessing their median and 75% in order). So did an earlier version, whose cases guided its changes. It ran at its own doses, on flat faces, and is fitted to no case, but wasn't built blind to any. Growth counted, self-limited or not, at any temperature that the paper tried, unless one foreign solid stayed favoured. The figures are rev-vdW-DF2's. Its new cases are too few for a pass. Of 6 processes that grew the metal, it grew it in 3, but all of those are just old cases with one more dose. In 6 that grew an oxide or a nitride, it grew no metal, but nothing else either. For 7 precursors, its temperatures of decomposition were a mean 219 K from the published ones (42% of the absolute temperature; +162 K with its sign), or 120 K (23%; +40 K) if their carbon can become graphite, against 85 K for guessing their median. Many of the published ones are only upper bounds, and one is disputed. On the old cases, which are no test of the changes, it grew the metal in 19 of the 24 that did (RPBE in 4, and rev-vdW-DF2 in 2 if every adsorbate crowds every other), and wrongly in 3 of the 11 that didn't. It was off by 78 K (16%; +58 K) in 18 lowest reported temperatures of growth, against 47 K for guessing, and by 267 K (50%; +255 K) in 8 of decomposition, or 126 K (24%; +37 K) with graphite, against 86 K. Temperatures outside 50 to 650 °C count as those ends, and without graphite 9 of the 15 precursors didn't decompose below 650 °C. Most of the processes that grew the metal burn the ligands of Ru, Rh or Ir, and none confirms the model's growth from a chloride, or of a silicide or an aluminide. The model also missed our pass mark on published processes for Co, Cu, Ni, Pt, W and four nitrides, with no silicide or aluminide among them. They were listed beforehand, but the model was then changed after runs on closely related cycles, and a few weren't calculated. In rev-vdW-DF2 it grew the metal in 13 of 15 that did (7 if every adsorbate crowds every other, and 4 in RPBE), though two of those were only a Cu precursor's own decomposition. The count stayed at 13 until more of nitrogen's steps were added, which made it 14, but that came after these results had been seen, so the gain is no test. It grew the metal in just 2 of 12 more that had been set aside as poorer tests. It grew a conducting nitride in 2 of 10 that did, and only from 450 °C. Of 28 that gave an oxide, another nitride or nothing, it wrongly grew the conductor in 11 (4 with that crowding), and nothing in 14. With O₂ or O₃ as the only co-reactant, all 12 processes of Co, Cu, Ni and W really gave oxides, but it gave the metal in 7. It was off by a mean 122 K (23% of the absolute temperature; +89 K with its sign) in 11 lowest reported temperatures of growth, most of all on the nitrides, against 79 K for guessing their median. In 11 temperatures of decomposition, many only bounds and none on Cu or Ni, it was off by 264 K (51%; +264 K), or 135 K (26%; +84 K) with graphite, against 66 K. Those figures count as 650 °C the 2 that didn't grow below that, and the 7 that didn't decompose (1 with graphite)."], "members": [{"member": "Mo((CH3)3CN)2(N(CH3)2)2", "note": "No temperature can be given in RPBE. With shared crowding, 873 K. On a nitride the model has only some of the states through which a real cycle may run, and the metal has to lose its halogens and organic ligands before it joins the film. That can decide the outcome, so a lack of growth may be false. The precursor's carbon has no sink in the model's main runs, so any that stays shuts the face, and limits the growth by assumption. A lack of deposition by the precursor alone, or a window's upper end, is therefore no sign that it's stable. In the other limit, if its carbon can also become graphite with no barrier, which may be too easy, the precursor alone first goes on depositing at 425 °C in rev-vdW-DF2. Only bare C atoms and chains become graphite, so any other fragments can jam the face, and delay that by over 100 K. Near or below the simulated amounts of C* and N*, DFT's layers rebuild the face or react, so their saturation is unsure, and a real face may go on reacting.", "rev-vdW-DF2": 698.0, "r²SCAN+rVV10": 723.0, "optB88-vdW": 698.0}, {"member": "Mo(C6H6)2", "note": "No temperature can be given in RPBE. With shared crowding, 673 K. On a nitride the model has only some of the states through which a real cycle may run, and the metal has to lose its halogens and organic ligands before it joins the film. That can decide the outcome, so a lack of growth may be false. The precursor's carbon has no sink in the model's main runs, so any that stays shuts the face, and limits the growth by assumption. A lack of deposition by the precursor alone, or a window's upper end, is therefore no sign that it's stable. In the other limit, if its carbon can also become graphite with no barrier, which may be too easy, the precursor alone first goes on depositing at 350 °C in rev-vdW-DF2. Only bare C atoms and chains become graphite, so any other fragments can jam the face, and delay that by over 100 K. Near or below the simulated amounts of C*, DFT's layers rebuild the face or react, so their saturation is unsure, and a real face may go on reacting.", "rev-vdW-DF2": 623.0, "r²SCAN+rVV10": 698.0, "optB88-vdW": 623.0}, {"member": "Mo(CO)6", "note": "With shared crowding, 473 K. On a nitride the model has only some of the states through which a real cycle may run, and the metal has to lose its halogens and organic ligands before it joins the film. That can decide the outcome, so a lack of growth may be false. Any metal from the precursor by itself grows at this compound face's rates, though it would soon cover the face, so such growth may be false. The precursor's carbon has no sink in the model's main runs, so any that stays shuts the face, and limits the growth by assumption. A lack of deposition by the precursor alone, or a window's upper end, is therefore no sign that it's stable. In the other limit, if its carbon can also become graphite with no barrier, which may be too easy, the precursor alone first goes on depositing at 225 °C in rev-vdW-DF2. Only bare C atoms and chains become graphite, so any other fragments can jam the face, and delay that by over 100 K.", "rev-vdW-DF2": 498.0, "r²SCAN+rVV10": 523.0, "optB88-vdW": 448.0, "RPBE": 423.0}, {"member": "Mo(N(CH3)2)4", "note": "No temperature can be given in RPBE. With shared crowding, 448 K. On a nitride the model has only some of the states through which a real cycle may run, and the metal has to lose its halogens and organic ligands before it joins the film. That can decide the outcome, so a lack of growth may be false. The precursor's carbon has no sink in the model's main runs, so any that stays shuts the face, and limits the growth by assumption. A lack of deposition by the precursor alone, or a window's upper end, is therefore no sign that it's stable. In the other limit, if its carbon can also become graphite with no barrier, which may be too easy, the precursor alone first goes on depositing at 300 °C in rev-vdW-DF2. Only bare C atoms and chains become graphite, so any other fragments can jam the face, and delay that by over 100 K. Near or below the simulated amounts of C* and N*, DFT's layers rebuild the face or react, so their saturation is unsure, and a real face may go on reacting.", "rev-vdW-DF2": 573.0, "r²SCAN+rVV10": 548.0, "optB88-vdW": 548.0}, {"member": "MoH2Cp2", "note": "On a nitride the model has only some of the states through which a real cycle may run, and the metal has to lose its halogens and organic ligands before it joins the film. That can decide the outcome, so a lack of growth may be false. As the precursor lands, a ligand already lets go of much of its hold on the metal, so its binding includes that, and its first barriers aren't those of the whole molecule. Whether a search finds such a form is partly chance, and can make similar precursors' binding differ by over 2 eV. The precursor's carbon has no sink in the model's main runs, so any that stays shuts the face, and limits the growth by assumption. A lack of deposition by the precursor alone, or a window's upper end, is therefore no sign that it's stable. In the other limit, if its carbon can also become graphite with no barrier, which may be too easy, the precursor alone first goes on depositing at 300 °C in rev-vdW-DF2. Only bare C atoms and chains become graphite, so any other fragments can jam the face, and delay that by over 100 K.", "rev-vdW-DF2": 573.0, "r²SCAN+rVV10": 573.0, "optB88-vdW": 573.0, "RPBE": 548.0}], "agreement": {"margin": 25.0, "all methods but RPBE": {"on_each_member's_sign": {"agree": 5, "disagree": 0}, "on_each_pair's_order": {"agree": 7, "disagree": 0, "too_close_to_tell": 3}}, "all methods": {"on_each_member's_sign": {"agree": 5, "disagree": 0}, "on_each_pair's_order": {"agree": 7, "disagree": 0, "too_close_to_tell": 3}}, "r²SCAN+rVV10 against rev-vdW-DF2": {"on_each_member's_sign": {"agree": 5, "disagree": 0}, "on_each_pair's_order": {"agree": 7, "disagree": 0, "too_close_to_tell": 3}, "mean_difference": 20.0, "mean_absolute_difference_as_percent_of_the_mean_size": 5.1, "mean_absolute_difference_in_changes_between_members_as_percent_of_their_mean_size": 50.0}, "optB88-vdW against rev-vdW-DF2": {"on_each_member's_sign": {"agree": 5, "disagree": 0}, "on_each_pair's_order": {"agree": 9, "disagree": 0, "too_close_to_tell": 1}, "mean_difference": -15.0, "mean_absolute_difference_as_percent_of_the_mean_size": 2.5, "mean_absolute_difference_in_changes_between_members_as_percent_of_their_mean_size": 27.8}, "RPBE against rev-vdW-DF2": {"on_each_member's_sign": {"agree": 2, "disagree": 0}, "on_each_pair's_order": {"agree": 1, "disagree": 0}, "mean_difference": -50.0, "mean_absolute_difference_as_percent_of_the_mean_size": 9.3, "mean_absolute_difference_in_changes_between_members_as_percent_of_their_mean_size": 66.7}}}, {"quantity": "the width of the film's window of self-limited growth up to 400 °C, in K (25 for each temperature in it)", "methods_and_checks": ["Our own mean-field simulations of thermal ALD on one face of the film, every 25 °C from 50 to 650 °C, with rate constants from plane-wave DFT: rev-vdW-DF2's structures and vibrations, and each functional's single points. Doses are 10 Pa of the precursor for 2 s and 100 Pa of each co-reactant for 10 s. optB88-vdW is close kin to rev-vdW-DF2, and RPBE has no dispersion, which can give a molecule a false barrier to landing. The model has only the film's own surface and buries free carbon only where a quantity says so, so it can miss the decomposition that ends a real window. It assumes that by-products never return, so that an uphill cycle can run, that a dose of Si or B limits itself, and that just one layer of a compound film can react in a cycle, and mixes freely. It also assumes that H and a co-reactant's own species don't crowd the precursor's, though in DFT's layers they do. Many windows rest on that, so a note gives rev-vdW-DF2's value with shared crowding where it differs. Each cycle has its own list of steps, whose choice can change a carbon-bearing precursor's growth hundreds of times, and decide whether there is any. A full layer can jam, since a step's products need their whole size in it, which can give a false lack of growth. Growth can be very sensitive to those sizes: making one residue 7% smaller cut one cycle's a hundredfold, and giving fragments that differ only in H their own sizes, in place of one, moved some onsets by over 200 K, in several functionals alike. Growth counts as the film's where it's near its composition, the precursor doesn't go on depositing with its residues, and no one foreign solid stays favoured, with over one atom a nm² of its foreign elements on the face, through all the doses (in unlimited growth, the precursor's) of the last cycle, or of most of the last ones where they swing. One usually is after some dose, so a real film may be impure. Growth doesn't count as self-limited where a longer dose of the precursor, or of a co-reactant with Al or Zn, was found to raise the deposit steeply, to several layers. All four functionals put every checked deposition from a halide, a carbonyl or RuO4 too far uphill, by about half of its enthalpy's mean size, so a lack of growth, or etching, may be false even where they agree. This model missed our pass mark against published processes (70% of each outcome right, and temperatures within 50 K, better than guessing their median and 75% in order). So did an earlier version, whose cases guided its changes. It ran at its own doses, on flat faces, and is fitted to no case, but wasn't built blind to any. Growth counted, self-limited or not, at any temperature that the paper tried, unless one foreign solid stayed favoured. The figures are rev-vdW-DF2's. Its new cases are too few for a pass. Of 6 processes that grew the metal, it grew it in 3, but all of those are just old cases with one more dose. In 6 that grew an oxide or a nitride, it grew no metal, but nothing else either. For 7 precursors, its temperatures of decomposition were a mean 219 K from the published ones (42% of the absolute temperature; +162 K with its sign), or 120 K (23%; +40 K) if their carbon can become graphite, against 85 K for guessing their median. Many of the published ones are only upper bounds, and one is disputed. On the old cases, which are no test of the changes, it grew the metal in 19 of the 24 that did (RPBE in 4, and rev-vdW-DF2 in 2 if every adsorbate crowds every other), and wrongly in 3 of the 11 that didn't. It was off by 78 K (16%; +58 K) in 18 lowest reported temperatures of growth, against 47 K for guessing, and by 267 K (50%; +255 K) in 8 of decomposition, or 126 K (24%; +37 K) with graphite, against 86 K. Temperatures outside 50 to 650 °C count as those ends, and without graphite 9 of the 15 precursors didn't decompose below 650 °C. Most of the processes that grew the metal burn the ligands of Ru, Rh or Ir, and none confirms the model's growth from a chloride, or of a silicide or an aluminide. The model also missed our pass mark on published processes for Co, Cu, Ni, Pt, W and four nitrides, with no silicide or aluminide among them. They were listed beforehand, but the model was then changed after runs on closely related cycles, and a few weren't calculated. In rev-vdW-DF2 it grew the metal in 13 of 15 that did (7 if every adsorbate crowds every other, and 4 in RPBE), though two of those were only a Cu precursor's own decomposition. The count stayed at 13 until more of nitrogen's steps were added, which made it 14, but that came after these results had been seen, so the gain is no test. It grew the metal in just 2 of 12 more that had been set aside as poorer tests. It grew a conducting nitride in 2 of 10 that did, and only from 450 °C. Of 28 that gave an oxide, another nitride or nothing, it wrongly grew the conductor in 11 (4 with that crowding), and nothing in 14. With O₂ or O₃ as the only co-reactant, all 12 processes of Co, Cu, Ni and W really gave oxides, but it gave the metal in 7. It was off by a mean 122 K (23% of the absolute temperature; +89 K with its sign) in 11 lowest reported temperatures of growth, most of all on the nitrides, against 79 K for guessing their median. In 11 temperatures of decomposition, many only bounds and none on Cu or Ni, it was off by 264 K (51%; +264 K), or 135 K (26%; +84 K) with graphite, against 66 K. Those figures count as 650 °C the 2 that didn't grow below that, and the 7 that didn't decompose (1 with graphite)."], "members": [{"member": "Mo((CH3)3CN)2(N(CH3)2)2", "note": "On a nitride the model has only some of the states through which a real cycle may run, and the metal has to lose its halogens and organic ligands before it joins the film. That can decide the outcome, so a lack of growth may be false. In rev-vdW-DF2 a deposit of another composition grows at 400 to 625 °C, which doesn't count as the film. At 400 °C the solids gain 1.0 N for each Mo. The precursor's carbon has no sink in the model's main runs, so any that stays shuts the face, and limits the growth by assumption. A lack of deposition by the precursor alone, or a window's upper end, is therefore no sign that it's stable. In the other limit, if its carbon can also become graphite with no barrier, which may be too easy, the precursor alone first goes on depositing at 425 °C in rev-vdW-DF2. Only bare C atoms and chains become graphite, so any other fragments can jam the face, and delay that by over 100 K. Near or below the simulated amounts of C* and N*, DFT's layers rebuild the face or react, so their saturation is unsure, and a real face may go on reacting.", "rev-vdW-DF2": 0.0, "r²SCAN+rVV10": 0.0, "optB88-vdW": 0.0, "RPBE": 0.0}, {"member": "Mo(C6H6)2", "note": "On a nitride the model has only some of the states through which a real cycle may run, and the metal has to lose its halogens and organic ligands before it joins the film. That can decide the outcome, so a lack of growth may be false. In rev-vdW-DF2 a deposit of another composition grows at 625 °C, which doesn't count as the film. At 625 °C the solids gain 0.8 N for each Mo. The precursor's carbon has no sink in the model's main runs, so any that stays shuts the face, and limits the growth by assumption. A lack of deposition by the precursor alone, or a window's upper end, is therefore no sign that it's stable. In the other limit, if its carbon can also become graphite with no barrier, which may be too easy, the precursor alone first goes on depositing at 350 °C in rev-vdW-DF2. Only bare C atoms and chains become graphite, so any other fragments can jam the face, and delay that by over 100 K. Near or below the simulated amounts of C* and N*, DFT's layers rebuild the face or react, so their saturation is unsure, and a real face may go on reacting.", "rev-vdW-DF2": 0.0, "r²SCAN+rVV10": 0.0, "optB88-vdW": 0.0, "RPBE": 0.0}, {"member": "Mo(CO)6", "note": "On a nitride the model has only some of the states through which a real cycle may run, and the metal has to lose its halogens and organic ligands before it joins the film. That can decide the outcome, so a lack of growth may be false. In rev-vdW-DF2 a deposit of another composition grows at 225 to 650 °C, which doesn't count as the film. At 225 °C the solids gain 1.0 N for each Mo. Any metal from the precursor by itself grows at this compound face's rates, though it would soon cover the face, so such growth may be false. The precursor's carbon has no sink in the model's main runs, so any that stays shuts the face, and limits the growth by assumption. A lack of deposition by the precursor alone, or a window's upper end, is therefore no sign that it's stable. In the other limit, if its carbon can also become graphite with no barrier, which may be too easy, the precursor alone first goes on depositing at 225 °C in rev-vdW-DF2. Only bare C atoms and chains become graphite, so any other fragments can jam the face, and delay that by over 100 K. In rev-vdW-DF2 at 250 to 400 °C a dose converts or removes nearly all of the main solid in the one layer within reach, so with a deeper reach it might go on. Near or below the simulated amounts of N*, DFT's layers rebuild the face or react, so their saturation is unsure, and a real face may go on reacting.", "rev-vdW-DF2": 0.0, "r²SCAN+rVV10": 0.0, "optB88-vdW": 0.0, "RPBE": 0.0}, {"member": "Mo(N(CH3)2)4", "note": "On a nitride the model has only some of the states through which a real cycle may run, and the metal has to lose its halogens and organic ligands before it joins the film. That can decide the outcome, so a lack of growth may be false. In rev-vdW-DF2 a deposit of another composition grows at 175 to 300 and 400 to 625 °C, which doesn't count as the film. At 175 °C the solids gain 1.0 N for each Mo. The precursor's carbon has no sink in the model's main runs, so any that stays shuts the face, and limits the growth by assumption. A lack of deposition by the precursor alone, or a window's upper end, is therefore no sign that it's stable. In the other limit, if its carbon can also become graphite with no barrier, which may be too easy, the precursor alone first goes on depositing at 300 °C in rev-vdW-DF2. Only bare C atoms and chains become graphite, so any other fragments can jam the face, and delay that by over 100 K. Near or below the simulated amounts of C* and N*, DFT's layers rebuild the face or react, so their saturation is unsure, and a real face may go on reacting.", "rev-vdW-DF2": 0.0, "r²SCAN+rVV10": 0.0, "optB88-vdW": 0.0, "RPBE": 0.0}, {"member": "Mo(PF3)6", "note": "On a nitride the model has only some of the states through which a real cycle may run, and the metal has to lose its halogens and organic ligands before it joins the film. That can decide the outcome, so a lack of growth may be false. Near or below the simulated amounts of N*, DFT's layers rebuild the face or react, so their saturation is unsure, and a real face may go on reacting.", "rev-vdW-DF2": 0.0, "r²SCAN+rVV10": 0.0, "optB88-vdW": 0.0, "RPBE": 0.0}, {"member": "MoBr4", "note": "On a nitride the model has only some of the states through which a real cycle may run, and the metal has to lose its halogens and organic ligands before it joins the film. That can decide the outcome, so a lack of growth may be false. In rev-vdW-DF2 a deposit of another composition grows at 325 to 650 °C, which doesn't count as the film. At 325 °C the solids gain 1.0 N for each Mo. Any metal from the precursor by itself grows at this compound face's rates, though it would soon cover the face, so such growth may be false. MoBr3 leaves as fast as its vapour pressure in the model allows at 400 °C in r²SCAN+rVV10. That rate is an upper bound, and the pressure can be several powers of ten off, so any etching, onset or end of growth there is unsure. Growth counts as self-limited at 600 to 625 °C in r²SCAN+rVV10, though it's unlimited at a lower temperature. Only thresholds tell the two apart, so it may still rise in step with the dose. Near or below the simulated amounts of N*, DFT's layers rebuild the face or react, so their saturation is unsure, and a real face may go on reacting.", "rev-vdW-DF2": 0.0, "r²SCAN+rVV10": 0.0, "optB88-vdW": 0.0, "RPBE": 0.0}, {"member": "MoCl4", "note": "On a nitride the model has only some of the states through which a real cycle may run, and the metal has to lose its halogens and organic ligands before it joins the film. That can decide the outcome, so a lack of growth may be false. In rev-vdW-DF2 a deposit of another composition grows at 400 to 625 °C, which doesn't count as the film. At 400 °C the solids gain 1.0 N for each Mo. MoCl3 leaves as fast as its vapour pressure in the model allows at 350 to 375 °C in r²SCAN+rVV10. That rate is an upper bound, and the pressure can be several powers of ten off, so any etching, onset or end of growth there is unsure. Near or below the simulated amounts of N*, DFT's layers rebuild the face or react, so their saturation is unsure, and a real face may go on reacting.", "rev-vdW-DF2": 0.0, "r²SCAN+rVV10": 0.0, "optB88-vdW": 0.0, "RPBE": 0.0}, {"member": "MoCl5", "note": "On a nitride the model has only some of the states through which a real cycle may run, and the metal has to lose its halogens and organic ligands before it joins the film. That can decide the outcome, so a lack of growth may be false. In rev-vdW-DF2 a deposit of another composition grows at 525 to 550 and 600 to 625 °C, which doesn't count as the film. At 525 °C the solids gain 1.0 N for each Mo. Near or below the simulated amounts of N*, DFT's layers rebuild the face or react, so their saturation is unsure, and a real face may go on reacting.", "rev-vdW-DF2": 0.0, "r²SCAN+rVV10": 0.0, "optB88-vdW": 0.0, "RPBE": 0.0}, {"member": "MoF5", "note": "With shared crowding, 75 K. On a nitride the model has only some of the states through which a real cycle may run, and the metal has to lose its halogens and organic ligands before it joins the film. That can decide the outcome, so a lack of growth may be false. In rev-vdW-DF2 a deposit of another composition grows at 375 to 625 °C, which doesn't count as the film. At 375 °C the solids gain 1.0 N for each Mo. Any metal from the precursor by itself grows at this compound face's rates, though it would soon cover the face, so such growth may be false. MoF4 leaves as fast as its vapour pressure in the model allows at 225 to 300 °C in r²SCAN+rVV10; 200 to 250 °C in optB88-vdW. That rate is an upper bound, and the pressure can be several powers of ten off, so any etching, onset or end of growth there is unsure. Near or below the simulated amounts of N*, DFT's layers rebuild the face or react, so their saturation is unsure, and a real face may go on reacting.", "rev-vdW-DF2": 0.0, "r²SCAN+rVV10": 0.0, "optB88-vdW": 0.0, "RPBE": 25.0}, {"member": "MoF6", "note": "On a nitride the model has only some of the states through which a real cycle may run, and the metal has to lose its halogens and organic ligands before it joins the film. That can decide the outcome, so a lack of growth may be false. In rev-vdW-DF2 a deposit of another composition grows at 625 °C, which doesn't count as the film. At 625 °C the solids gain 0.8 N for each Mo. Near or below the simulated amounts of N*, DFT's layers rebuild the face or react, so their saturation is unsure, and a real face may go on reacting.", "rev-vdW-DF2": 0.0, "r²SCAN+rVV10": 0.0, "optB88-vdW": 0.0, "RPBE": 0.0}, {"member": "MoH2Cp2", "note": "On a nitride the model has only some of the states through which a real cycle may run, and the metal has to lose its halogens and organic ligands before it joins the film. That can decide the outcome, so a lack of growth may be false. In rev-vdW-DF2 a deposit of another composition grows at 375 to 625 °C, which doesn't count as the film. At 375 °C the solids gain 1.0 N for each Mo. As the precursor lands, a ligand already lets go of much of its hold on the metal, so its binding includes that, and its first barriers aren't those of the whole molecule. Whether a search finds such a form is partly chance, and can make similar precursors' binding differ by over 2 eV. The precursor's carbon has no sink in the model's main runs, so any that stays shuts the face, and limits the growth by assumption. A lack of deposition by the precursor alone, or a window's upper end, is therefore no sign that it's stable. In the other limit, if its carbon can also become graphite with no barrier, which may be too easy, the precursor alone first goes on depositing at 300 °C in rev-vdW-DF2. Only bare C atoms and chains become graphite, so any other fragments can jam the face, and delay that by over 100 K. Near or below the simulated amounts of N*, DFT's layers rebuild the face or react, so their saturation is unsure, and a real face may go on reacting.", "rev-vdW-DF2": 0.0, "r²SCAN+rVV10": 0.0, "optB88-vdW": 0.0, "RPBE": 0.0}, {"member": "MoI4", "note": "On a nitride the model has only some of the states through which a real cycle may run, and the metal has to lose its halogens and organic ligands before it joins the film. That can decide the outcome, so a lack of growth may be false. In rev-vdW-DF2 a deposit of another composition grows at 250 to 650 °C, which doesn't count as the film. At 250 °C the solids gain 1.0 N for each Mo. Any metal from the precursor by itself grows at this compound face's rates, though it would soon cover the face, so such growth may be false. MoI3 leaves as fast as its vapour pressure in the model allows at 400 to 450 °C in rev-vdW-DF2; 425 to 550 °C in r²SCAN+rVV10; 425 to 475 °C in optB88-vdW. That rate is an upper bound, and the pressure can be several powers of ten off, so any etching, onset or end of growth there is unsure. In rev-vdW-DF2 MoI4's dose is over 10,000 times its vapour pressure at 50 to 75 °C, so it would probably just condense there. The model doesn't let it, so any growth there may be false. In rev-vdW-DF2 at 350 to 400 °C a dose converts or removes nearly all of the main solid in the one layer within reach, so with a deeper reach it might go on. Near or below the simulated amounts of N*, DFT's layers rebuild the face or react, so their saturation is unsure, and a real face may go on reacting.", "rev-vdW-DF2": 0.0, "r²SCAN+rVV10": 0.0, "optB88-vdW": 0.0, "RPBE": 0.0}, {"member": "MoO2Br2", "note": "On a nitride the model has only some of the states through which a real cycle may run, and the metal has to lose its halogens and organic ligands before it joins the film. That can decide the outcome, so a lack of growth may be false. In rev-vdW-DF2 a deposit of another composition grows at 325 to 625 °C, which doesn't count as the film. At 325 °C the solids gain 0.91 N for each Mo. MoO2Br or MoOBr2 leaves as fast as its vapour pressure in the model allows at 475 °C in rev-vdW-DF2; 375 and 500 to 575 °C in r²SCAN+rVV10; 500 to 525 °C in optB88-vdW. That rate is an upper bound, and the pressure can be several powers of ten off, so any etching, onset or end of growth there is unsure. At 275 to 300 °C in rev-vdW-DF2; 300 °C in optB88-vdW the cycles don't settle, but swing, and their mean is given. Such swings need the model's uniform layer, and may not be real. Near or below the simulated amounts of N*, DFT's layers rebuild the face or react, so their saturation is unsure, and a real face may go on reacting.", "rev-vdW-DF2": 0.0, "r²SCAN+rVV10": 25.0, "optB88-vdW": 0.0, "RPBE": 0.0}, {"member": "MoO2Cl2", "note": "On a nitride the model has only some of the states through which a real cycle may run, and the metal has to lose its halogens and organic ligands before it joins the film. That can decide the outcome, so a lack of growth may be false. In rev-vdW-DF2 a deposit of another composition grows at 375 to 625 °C, which doesn't count as the film. At 375 °C the solids gain 0.94 N for each Mo. MoO2Cl or MoOCl2 leaves as fast as its vapour pressure in the model allows at 450 °C in rev-vdW-DF2; 350 and 500 to 550 °C in r²SCAN+rVV10; 350 and 475 to 525 °C in optB88-vdW. That rate is an upper bound, and the pressure can be several powers of ten off, so any etching, onset or end of growth there is unsure. At 300 and 375 °C in rev-vdW-DF2; 375 to 400 °C in r²SCAN+rVV10; 400 °C in optB88-vdW the cycles don't settle, but swing, and their mean is given. Such swings need the model's uniform layer, and may not be real. Near or below the simulated amounts of N*, DFT's layers rebuild the face or react, so their saturation is unsure, and a real face may go on reacting.", "rev-vdW-DF2": 0.0, "r²SCAN+rVV10": 0.0, "optB88-vdW": 0.0, "RPBE": 0.0}, {"member": "MoOCl4", "note": "On a nitride the model has only some of the states through which a real cycle may run, and the metal has to lose its halogens and organic ligands before it joins the film. That can decide the outcome, so a lack of growth may be false. Near or below the simulated amounts of N*, DFT's layers rebuild the face or react, so their saturation is unsure, and a real face may go on reacting.", "rev-vdW-DF2": 0.0, "r²SCAN+rVV10": 0.0, "optB88-vdW": 0.0, "RPBE": 0.0}], "agreement": {"margin": 25.0, "all methods but RPBE": {"on_each_member's_sign": {"agree": 0, "disagree": 0, "too_close_to_tell": 15}, "on_each_pair's_order": {"agree": 0, "disagree": 0, "too_close_to_tell": 105}}, "all methods": {"on_each_member's_sign": {"agree": 0, "disagree": 0, "too_close_to_tell": 15}, "on_each_pair's_order": {"agree": 0, "disagree": 0, "too_close_to_tell": 105}}, "r²SCAN+rVV10 against rev-vdW-DF2": {"on_each_member's_sign": {"agree": 0, "disagree": 0, "too_close_to_tell": 15}, "on_each_pair's_order": {"agree": 0, "disagree": 0, "too_close_to_tell": 105}, "mean_difference": 1.67, "mean_absolute_difference_as_percent_of_the_mean_size": null, "mean_absolute_difference_in_changes_between_members_as_percent_of_their_mean_size": null}, "optB88-vdW against rev-vdW-DF2": {"on_each_member's_sign": {"agree": 0, "disagree": 0, "too_close_to_tell": 15}, "on_each_pair's_order": {"agree": 0, "disagree": 0, "too_close_to_tell": 105}, "mean_difference": 0.0, "mean_absolute_difference_as_percent_of_the_mean_size": null, "mean_absolute_difference_in_changes_between_members_as_percent_of_their_mean_size": null}, "RPBE against rev-vdW-DF2": {"on_each_member's_sign": {"agree": 0, "disagree": 0, "too_close_to_tell": 15}, "on_each_pair's_order": {"agree": 0, "disagree": 0, "too_close_to_tell": 105}, "mean_difference": 1.67, "mean_absolute_difference_as_percent_of_the_mean_size": null, "mean_absolute_difference_in_changes_between_members_as_percent_of_their_mean_size": null}}}]}